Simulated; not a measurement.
{"material": "R3m ZrCl₂(0001) on P-62m SrP(10-10)", "family": "junctions of semiconductors and insulators", "design": {"substrate": "SrP", "film": "ZrCl2", "fit": 1}, "method": "One abrupt interface between two stoichiometric slabs in vacuum, at 0 K, with the film strained to the substrate. Indices are on the axes of each space group's standard setting. Each crystal was relaxed beforehand in r²SCAN+rVV10 in VASP. The learned potential PET-MAD ranked its faces and endings, and with D3 chose the arrangement, and but for magnetic metals and some other magnets set the film's thinning and inner displacements and each slab's far face, which DFT holds as they are. r²SCAN+rVV10 in our DFT code (PAW, 480 eV, dipole correction) relaxed up to 6 Å on each side of the interface, and the same atoms of each slab alone, for up to three pairs of endings. The values are those of the pair with the highest work of separation less the cost of its two cuts, which is the potential's less what the bare slabs gain in DFT. Band edges are those of the unstrained bulk crystals in HSE06, plus any spin–orbit shift from r²SCAN in VASP, lined up by the atoms' potentials in each slab's middle, and followed to the interface along any field there.", "check_against_measurements": {"summary": "The valence offsets were compared with published measurements on 103 pairs, whatever face was measured, and the conduction offsets on 40, many of them derived from measured gaps. They were 0.91 and 0.93 eV off (root mean square). Half of the valence offsets were within 0.38 eV, but 19 missed by over 1 eV, and the worst by 3.9 eV. Sorted afterwards, those with a face that is said to be made neutral by a partly filled plane, or with a warning of a field, did no better than predicting no change, and those with a gap of over 6 eV were about 1.2 eV off. The work and the dipole are unchecked. About a fifth of the library was added after this comparison: most of its magnets, ordered alloys and semimetals, every crystal of over 24 atoms, and those with Pr, Nd or a noble gas.", "properties": {"valence offset": {"bar": "missed, with a mean error in a change of 0.92 eV, against a bar of 0.35 and 1.76 for predicting no change", "least_change_taken_as_resolved": "0.95 eV"}, "conduction offset": {"bar": "missed, with a mean error in a change of 0.70 eV, against a bar of 0.35 and 1.42 for predicting no change", "least_change_taken_as_resolved": "0.95 eV"}}}, "known_limit": "Our DFT code often warns that a k-mesh, which is shifted off Γ, lacks the crystal's symmetry. For 107 bulk crystals with that warning, the HSE06 gaps were within 0.1 eV of VASP's. Its effect on the slabs is untested.", "warnings": ["Nothing tests how far the two crystals would react in time, or whether this interface could be grown. Other faces, endings or oxygen contents can give very different values."], "caution": "Some of these results are doubtful; see the notes after them.", "substrate": {"formula": "SrP", "space_group": "P-62m", "lattice_lengths_A": [8.055, 8.055, 6.027], "face": "(10-10)", "cells_in_the_ending": 1, "outer_planes_before_relaxing": "SrP₂, Sr at 0.4 Å, Sr₂P₂ at 2.5 Å", "on_the_relaxed_bare_face": "each element's outermost atom lies at a depth of 0.0 Å for Sr and 0.2 Å for P", "hse06_gap_eV": 1.14, "r2scan_rvv10_gap_without_spin_orbit_coupling_eV": 0.73, "spin_orbit_coupling_included": true, "bare_ionisation_energy_eV": 3.21, "bare_electron_affinity_eV": 2.07}, "film": {"formula": "ZrCl2", "space_group": "R3m", "lattice_lengths_A": [3.389, 3.389, 19.423], "face": "(0001)", "cells_in_the_ending": 1, "outer_planes_before_relaxing": "Cl, Zr at 1.7 Å", "on_the_relaxed_bare_face": "each element's outermost atom lies at a depth of 0.0 Å for Cl and 1.7 Å for Zr", "note": "The lattice lengths are the unstrained crystal's, and the bare levels the strained film's.", "hse06_gap_eV": 1.37, "r2scan_rvv10_gap_without_spin_orbit_coupling_eV": 1.02, "spin_orbit_coupling_included": true, "bare_ionisation_energy_eV": 4.31, "bare_electron_affinity_eV": 2.94}, "fit": "10 cells of ZrCl₂(0001) on 2 of SrP(10-10), with [10-10] along [0001], in 97.1 Å² and 216 atoms; the film is strained by +2.7% and −4.9% in the plane and +0.8% along its normal", "values": {"valence_offset_eV": -0.12, "conduction_offset_eV": 0.11, "work_of_separation_J_per_m2": 0.4, "shortest_distance_across_A": 3.04, "interface_dipole_eV": 0.98, "alignment": "between types I and II, as the two conduction edges are nearly level"}, "standard_errors": {}, "definitions": {"valence_offset_eV": "The film's valence edge less the substrate's.", "conduction_offset_eV": "The film's conduction edge less the substrate's.", "work_of_separation_J_per_m2": "The energy to part the interface into two relaxed slabs, with the film still strained.", "shortest_distance_across_A": "The shortest distance between an atom of the substrate and one of the film.", "interface_dipole_eV": "How far joining raises the film's levels against the substrate's, from where a common vacuum level puts them."}, "search": ["the learned potential PET-MAD, with D3's dispersion, relaxed 32 placings, and has a work of separation of 0.48 J/m² for this one", "SrP ends, before relaxing and in one cell of its face, in SrP₂, Sr at 0.4 Å, Sr₂P₂ at 2.5 Å", "ZrCl₂ ends, before relaxing and in one cell of its face, in Cl, Zr at 1.7 Å"], "other_endings": [], "bonding": "shortest distance across 3.04 Å (Cl–Sr, the film's atom first); contacts within 1.17 times their covalent radii and 0.7 Å of both atoms' shortest: Cl–Sr 7.2 per nm² at 3.04–3.46 Å", "structure": {"cell_A": [[6.027, 0.0, 0.0], [0.0, 16.109, 0.0], [0.0, 0.0, 64.8]], "symbols": "Sr P P Sr Sr Sr P P Sr P P Sr Sr P P Sr Sr Sr P P Sr P P Sr Sr P P Sr Sr Sr P P Sr P P Sr Sr P P Sr Sr Sr P P Sr P P Sr Sr P P Sr Sr Sr P P Sr P P Sr Sr P P Sr Sr Sr P P Sr P P Sr Sr P P Sr Sr Sr P P Sr P P Sr Sr P P Sr Sr Sr P P Sr P P Sr Cl Zr Cl Cl Zr Cl Cl Zr Cl Cl Zr Cl Cl Zr Cl Cl Zr Cl Cl Zr Cl Cl Zr Cl Cl Zr Cl Cl Zr Cl Cl Zr Cl Cl Zr Cl Cl Zr Cl Cl Zr Cl Cl Zr Cl Cl Zr Cl Cl Zr Cl Cl Zr Cl Cl Zr Cl Cl Zr Cl Cl Zr Cl Cl Zr Cl Cl Zr Cl Cl Zr Cl Cl Zr Cl Cl Zr Cl Cl Zr Cl Cl Zr Cl Cl Zr Cl Cl Zr Cl Cl Zr Cl Cl Zr Cl Cl Zr Cl Cl Zr Cl Cl Zr Cl Cl Zr Cl Cl Zr Cl Cl Zr Cl Cl Zr Cl Cl Zr Cl", "substrate_atoms": 96, "positions_from_the_learned_potential_A": [[3.01, 5.83, 6.65], [4.91, 8.03, 6.84], [1.12, 8.03, 6.84], [0.0, 2.64, 6.94], [6.02, 6.46, 9.12], [3.01, 1.12, 9.04], [4.15, 4.02, 8.97], [1.88, 4.03, 8.97], [0.0, 2.8, 11.19], [4.87, 0.0, 11.39], [1.15, 0.0, 11.39], [3.01, 5.48, 11.58], [3.01, 1.45, 13.52], [4.87, 4.03, 13.71], [1.15, 4.03, 13.71], [0.0, 6.83, 13.91], [0.0, 2.45, 16.04], [3.01, 5.15, 16.04], [4.14, 8.05, 16.04], [1.89, 8.05, 16.04], [0.0, 6.83, 18.16], [4.87, 4.03, 18.36], [1.15, 4.03, 18.36], [3.01, 1.45, 18.55], [3.01, 5.48, 20.5], [4.87, 8.05, 20.69], [1.15, 8.05, 20.69], [0.0, 2.8, 20.89], [0.0, 6.48, 23.01], [3.01, 1.12, 23.01], [4.14, 4.03, 23.01], [1.89, 4.03, 23.01], [0.0, 2.8, 25.14], [4.87, 0.0, 25.34], [1.15, 0.0, 25.34], [3.01, 5.48, 25.53], [3.01, 1.45, 27.47], [4.87, 4.03, 27.66], [1.15, 4.03, 27.66], [0.0, 6.81, 27.92], [0.01, 2.37, 29.86], [3.03, 5.19, 29.96], [4.14, 0.02, 30.13], [1.88, 0.02, 30.13], [0.02, 6.74, 32.34], [4.98, 4.07, 32.01], [1.13, 4.07, 31.98], [3.03, 1.87, 32.5], [3.01, 13.89, 6.65], [4.91, 16.09, 6.84], [1.12, 16.08, 6.84], [0.0, 10.7, 6.94], [6.02, 14.52, 9.12], [3.01, 9.17, 9.04], [4.15, 12.08, 8.97], [1.88, 12.08, 8.97], [0.0, 10.86, 11.19], [4.87, 8.05, 11.39], [1.15, 8.05, 11.39], [3.01, 13.53, 11.58], [3.01, 9.51, 13.52], [4.87, 12.08, 13.71], [1.15, 12.08, 13.71], [0.0, 14.88, 13.91], [0.0, 10.51, 16.04], [3.01, 13.21, 16.04], [4.14, 16.11, 16.04], [1.89, 16.11, 16.04], [0.0, 14.88, 18.16], [4.87, 12.08, 18.36], [1.15, 12.08, 18.36], [3.01, 9.51, 18.55], [3.01, 13.53, 20.5], [4.87, 16.11, 20.69], [1.15, 16.11, 20.69], [0.0, 10.86, 20.89], [0.0, 14.54, 23.01], [3.01, 9.18, 23.01], [4.14, 12.08, 23.01], [1.89, 12.08, 23.01], [0.0, 10.86, 25.14], [4.87, 8.05, 25.34], [1.15, 8.05, 25.34], [3.01, 13.53, 25.53], [3.01, 9.51, 27.47], [4.87, 12.08, 27.66], [1.15, 12.08, 27.66], [0.0, 14.87, 27.92], [6.01, 10.42, 29.86], [3.02, 13.25, 29.95], [4.14, 8.06, 30.14], [1.88, 8.06, 30.13], [6.0, 14.82, 32.26], [4.94, 12.1, 32.02], [1.08, 12.16, 31.95], [2.97, 9.92, 32.42], [4.25, 6.66, 58.15], [0.19, 6.66, 56.41], [4.25, 6.66, 54.68], [0.16, 6.66, 51.67], [5.15, 5.05, 49.94], [3.18, 5.05, 48.21], [5.19, 5.05, 45.15], [4.15, 6.66, 43.42], [5.19, 5.05, 41.69], [4.11, 6.65, 38.68], [0.05, 6.67, 36.94], [4.11, 6.67, 35.11], [4.25, 9.88, 58.15], [0.19, 9.88, 56.41], [4.25, 9.88, 54.68], [0.16, 9.88, 51.67], [5.15, 8.27, 49.94], [3.18, 8.27, 48.21], [5.19, 8.27, 45.15], [4.15, 9.88, 43.42], [5.19, 8.27, 41.69], [4.12, 9.86, 38.69], [0.08, 9.87, 36.97], [4.12, 9.89, 35.19], [1.23, 8.27, 58.15], [3.21, 8.27, 56.41], [1.24, 8.27, 54.68], [3.18, 8.27, 51.67], [2.14, 6.66, 49.94], [0.17, 6.66, 48.21], [2.17, 6.66, 45.15], [1.14, 8.27, 43.42], [2.18, 6.66, 41.69], [1.1, 8.26, 38.7], [3.07, 8.26, 36.94], [1.1, 8.28, 35.06], [4.25, 13.1, 58.15], [0.19, 13.1, 56.41], [4.25, 13.1, 54.68], [0.16, 13.1, 51.67], [5.15, 11.49, 49.94], [3.18, 11.49, 48.21], [5.19, 11.49, 45.15], [4.15, 13.1, 43.42], [5.19, 11.49, 41.69], [4.12, 13.12, 38.7], [0.07, 13.11, 36.97], [4.11, 13.1, 35.24], [1.23, 11.49, 58.15], [3.21, 11.49, 56.41], [1.24, 11.49, 54.68], [3.18, 11.49, 51.67], [2.14, 9.88, 49.94], [0.17, 9.88, 48.21], [2.17, 9.88, 45.15], [1.14, 11.49, 43.42], [2.18, 9.88, 41.69], [1.11, 11.49, 38.71], [3.08, 11.49, 36.99], [1.12, 11.48, 35.26], [4.25, 0.22, 58.15], [0.19, 0.21, 56.41], [4.25, 0.22, 54.68], [0.16, 0.22, 51.67], [5.15, 14.71, 49.94], [3.18, 14.71, 48.21], [5.19, 14.72, 45.15], [4.15, 0.22, 43.42], [5.19, 14.71, 41.69], [4.11, 0.22, 38.68], [0.05, 0.22, 36.93], [4.1, 0.2, 35.05], [1.23, 14.71, 58.15], [3.21, 14.71, 56.41], [1.24, 14.71, 54.68], [3.18, 14.72, 51.67], [2.14, 13.1, 49.94], [0.17, 13.1, 48.21], [2.17, 13.1, 45.15], [1.14, 14.71, 43.42], [2.18, 13.1, 41.69], [1.1, 14.73, 38.69], [3.07, 14.72, 36.95], [1.09, 14.7, 35.14], [4.25, 3.44, 58.15], [0.19, 3.44, 56.41], [4.25, 3.44, 54.68], [0.16, 3.44, 51.67], [5.15, 1.83, 49.94], [3.18, 1.83, 48.21], [5.19, 1.83, 45.15], [4.15, 3.44, 43.42], [5.19, 1.83, 41.69], [4.11, 3.43, 38.67], [0.06, 3.43, 36.93], [4.09, 3.43, 35.2], [1.23, 1.83, 58.15], [3.21, 1.83, 56.41], [1.24, 1.83, 54.68], [3.18, 1.83, 51.67], [2.14, 0.22, 49.94], [0.17, 0.22, 48.21], [2.17, 0.22, 45.15], [1.14, 1.83, 43.42], [2.18, 0.22, 41.69], [1.09, 1.82, 38.67], [3.06, 1.81, 36.94], [1.09, 1.82, 35.12], [1.23, 5.05, 58.15], [3.21, 5.05, 56.41], [1.24, 5.05, 54.68], [3.18, 5.05, 51.67], [2.14, 3.44, 49.94], [0.17, 3.44, 48.21], [2.17, 3.44, 45.15], [1.14, 5.05, 43.42], [2.18, 3.44, 41.69], [1.1, 5.05, 38.66], [3.07, 5.06, 36.94], [1.09, 5.06, 35.21]], "relaxed_positions_A": [[3.01, 5.83, 6.65], [4.91, 8.03, 6.84], [1.12, 8.03, 6.84], [0.0, 2.64, 6.94], [6.02, 6.46, 9.12], [3.01, 1.12, 9.04], [4.15, 4.02, 8.97], [1.88, 4.03, 8.97], [0.0, 2.8, 11.19], [4.87, 0.0, 11.39], [1.15, 0.0, 11.39], [3.01, 5.48, 11.58], [3.01, 1.45, 13.52], [4.87, 4.03, 13.71], [1.15, 4.03, 13.71], [0.0, 6.83, 13.91], [0.0, 2.45, 16.04], [3.01, 5.15, 16.04], [4.14, 8.05, 16.04], [1.89, 8.05, 16.04], [0.0, 6.83, 18.16], [4.87, 4.03, 18.36], [1.15, 4.03, 18.36], [3.01, 1.45, 18.55], [3.01, 5.48, 20.5], [4.87, 8.05, 20.69], [1.15, 8.05, 20.69], [0.0, 2.8, 20.89], [0.0, 6.48, 23.01], [3.01, 1.12, 23.01], [4.14, 4.03, 23.01], [1.89, 4.03, 23.01], [0.0, 2.8, 25.14], [4.87, 0.0, 25.34], [1.15, 0.0, 25.34], [3.01, 5.48, 25.53], [3.01, 1.45, 27.47], [4.87, 4.03, 27.66], [1.15, 4.03, 27.66], [0.0, 6.81, 27.92], [0.02, 2.38, 29.87], [3.04, 5.18, 29.98], [4.14, 0.02, 30.12], [1.9, 0.02, 30.13], [0.02, 6.72, 32.29], [4.98, 4.04, 32.05], [1.16, 4.05, 32.02], [3.04, 1.83, 32.48], [3.01, 13.89, 6.65], [4.91, 16.09, 6.84], [1.12, 16.08, 6.84], [0.0, 10.7, 6.94], [6.02, 14.52, 9.12], [3.01, 9.17, 9.04], [4.15, 12.08, 8.97], [1.88, 12.08, 8.97], [0.0, 10.86, 11.19], [4.87, 8.05, 11.39], [1.15, 8.05, 11.39], [3.01, 13.53, 11.58], [3.01, 9.51, 13.52], [4.87, 12.08, 13.71], [1.15, 12.08, 13.71], [0.0, 14.88, 13.91], [0.0, 10.51, 16.04], [3.01, 13.21, 16.04], [4.14, 16.11, 16.04], [1.89, 16.11, 16.04], [0.0, 14.88, 18.16], [4.87, 12.08, 18.36], [1.15, 12.08, 18.36], [3.01, 9.51, 18.55], [3.01, 13.53, 20.5], [4.87, 16.11, 20.69], [1.15, 16.11, 20.69], [0.0, 10.86, 20.89], [0.0, 14.54, 23.01], [3.01, 9.18, 23.01], [4.14, 12.08, 23.01], [1.89, 12.08, 23.01], [0.0, 10.86, 25.14], [4.87, 8.05, 25.34], [1.15, 8.05, 25.34], [3.01, 13.53, 25.53], [3.01, 9.51, 27.47], [4.87, 12.08, 27.66], [1.15, 12.08, 27.66], [0.01, 14.87, 27.91], [6.02, 10.44, 29.88], [3.03, 13.25, 29.98], [4.14, 8.06, 30.13], [1.89, 8.05, 30.12], [6.01, 14.79, 32.21], [4.95, 12.07, 32.1], [1.13, 12.14, 32.0], [2.99, 9.88, 32.4], [4.26, 6.66, 58.2], [0.2, 6.66, 56.46], [4.26, 6.66, 54.73], [0.17, 6.66, 51.72], [5.16, 5.05, 49.99], [3.19, 5.05, 48.26], [5.2, 5.05, 45.19], [4.16, 6.66, 43.46], [5.2, 5.05, 41.73], [4.09, 6.65, 38.68], [0.03, 6.66, 36.94], [4.09, 6.67, 35.14], [4.26, 9.88, 58.2], [0.2, 9.88, 56.46], [4.26, 9.88, 54.73], [0.17, 9.88, 51.72], [5.16, 8.27, 49.99], [3.19, 8.27, 48.26], [5.2, 8.27, 45.19], [4.16, 9.88, 43.46], [5.2, 8.27, 41.73], [4.09, 9.86, 38.7], [0.05, 9.87, 36.98], [4.11, 9.89, 35.22], [1.24, 8.27, 58.2], [3.22, 8.27, 56.46], [1.24, 8.27, 54.73], [3.19, 8.27, 51.72], [2.15, 6.66, 49.99], [0.18, 6.66, 48.26], [2.18, 6.66, 45.19], [1.14, 8.27, 43.46], [2.19, 6.66, 41.73], [1.09, 8.25, 38.69], [3.05, 8.26, 36.95], [1.08, 8.29, 35.1], [4.26, 13.1, 58.2], [0.2, 13.1, 56.46], [4.26, 13.1, 54.73], [0.17, 13.1, 51.72], [5.16, 11.49, 49.99], [3.19, 11.49, 48.26], [5.2, 11.49, 45.19], [4.16, 13.1, 43.46], [5.2, 11.49, 41.73], [4.09, 13.12, 38.71], [0.03, 13.1, 36.98], [4.08, 13.09, 35.26], [1.24, 11.49, 58.2], [3.22, 11.49, 56.46], [1.24, 11.49, 54.73], [3.19, 11.49, 51.72], [2.15, 9.88, 49.99], [0.18, 9.88, 48.26], [2.18, 9.88, 45.19], [1.14, 11.49, 43.46], [2.19, 9.88, 41.73], [1.08, 11.49, 38.72], [3.05, 11.49, 36.99], [1.08, 11.49, 35.28], [4.26, 0.21, 58.2], [0.2, 0.21, 56.46], [4.26, 0.21, 54.73], [0.17, 0.22, 51.72], [5.16, 14.71, 49.99], [3.19, 14.71, 48.26], [5.2, 14.71, 45.19], [4.16, 0.21, 43.46], [5.2, 14.71, 41.73], [4.09, 0.22, 38.67], [0.03, 0.22, 36.93], [4.09, 0.2, 35.09], [1.24, 14.71, 58.2], [3.22, 14.71, 56.46], [1.24, 14.71, 54.73], [3.19, 14.71, 51.72], [2.15, 13.1, 49.99], [0.18, 13.1, 48.26], [2.18, 13.1, 45.19], [1.14, 14.71, 43.46], [2.19, 13.1, 41.73], [1.08, 14.73, 38.69], [3.04, 14.72, 36.95], [1.07, 14.7, 35.17], [4.26, 3.44, 58.2], [0.2, 3.43, 56.46], [4.26, 3.44, 54.73], [0.17, 3.44, 51.72], [5.16, 1.82, 49.99], [3.19, 1.83, 48.26], [5.2, 1.83, 45.19], [4.16, 3.44, 43.46], [5.2, 1.83, 41.73], [4.09, 3.43, 38.67], [0.03, 3.43, 36.94], [4.07, 3.44, 35.22], [1.24, 1.82, 58.2], [3.22, 1.82, 56.46], [1.24, 1.82, 54.73], [3.19, 1.83, 51.72], [2.15, 0.21, 49.99], [0.18, 0.21, 48.26], [2.18, 0.22, 45.19], [1.14, 1.82, 43.46], [2.19, 0.21, 41.73], [1.07, 1.83, 38.67], [3.04, 1.82, 36.93], [1.06, 1.82, 35.14], [1.24, 5.05, 58.2], [3.22, 5.05, 56.46], [1.24, 5.05, 54.73], [3.19, 5.05, 51.72], [2.15, 3.44, 49.99], [0.18, 3.44, 48.26], [2.18, 3.44, 45.19], [1.14, 5.05, 43.46], [2.19, 3.44, 41.73], [1.08, 5.04, 38.67], [3.05, 5.05, 36.94], [1.07, 5.06, 35.22]], "largest_force_eV_per_A": 0.052}, "notes_on_the_results": {"warnings": ["Alone, the slab of SrP has states deep in its gap, as a face that isn't fully reconstructed does. Its bare levels, the dipole and the work may therefore be far from a real surface's, and so may the line-up where the crystals hardly bond.", "The joined cell has next to no gap in r²SCAN, so the offsets depend on how the states there are filled."]}, "run_times": ["structure search with the learned potential PET-MAD and D3 (216 atoms): 217 s on 16 vCPUs (AMD EPYC).", "r²SCAN+rVV10 potentials and edges of a bulk crystal in our DFT code, 2 runs (3 to 12 atoms): 5 to 7 s each on 16 vCPUs (AMD EPYC).", "HSE06 band edges of a bulk crystal in our DFT code, 2 runs (3 to 12 atoms): 15 s each on 16 vCPUs (AMD EPYC, Intel Xeon).", "r²SCAN+rVV10 relaxation of a slab in our DFT code (216 atoms): 992 s on 60 vCPUs (Intel Xeon).", "r²SCAN+rVV10 single point of a slab in our DFT code (216 atoms): 283 s on 60 vCPUs (Intel Xeon).", "r²SCAN+rVV10 relaxation of a slab in our DFT code, 2 runs (96 to 120 atoms): 230 to 315 s each on 16 vCPUs (Intel Xeon).", "r²SCAN+rVV10 single point of a slab in our DFT code, 2 runs (96 to 120 atoms): 102 to 150 s each on 16 vCPUs (Intel Xeon)."]}